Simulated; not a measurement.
{"formula": "Y10Si3Sb3", "space_group": "P-62m", "property": "plasma frequency and Fermi velocity", "method": {"name": "r²SCAN", "program": "The DFT code and BoltzTraP2 26.3.1", "known_error": "In our tests on 28 metals, its plasma frequencies missed the measured ones by 13% in the median and were mostly too high, most of all in the magnets Fe and FeSn, at 1.7 and 2.6 times the measured."}, "notes": ["BoltzTraP2 interpolated the bands from 720 irreducible k-points. The sums over the Fermi surface are at 300 K, without spin–orbit coupling. The plasma frequency is Drude's, unscreened. All electrons are taken to have one mean free path λ, which isn't calculated. Correlations that make electrons heavier are left out."], "values": {"plasma_frequency_eV": 2.26, "rms_fermi_velocity_1e5_m_per_s": 2.93, "resistivity_times_mean_free_path_1e-16_ohm_m2": 29.6, "lowest_plasma_frequency_eV": 2.19, "highest_plasma_frequency_eV": 2.41, "resistivity_times_mean_free_path_along_best_axis_1e-16_ohm_m2": 27.0, "resistivity_times_mean_free_path_along_worst_axis_1e-16_ohm_m2": 31.2}, "structure": {"cell": {"a": 8.709, "c": 6.39}, "sites": [["Y", "3f", 0.2453, 0, 0], ["Y", "3g", 0.7564, 0, 0.5], ["Y", "4h", "1/3", "2/3", 0.24], ["Si", "3f", 0.6118, 0, 0], ["Sb", "3g", 0.3941, 0, 0.5]], "relaxed_in": "r²SCAN", "starting_structure": "a guess, made by putting other elements into another crystal's structure, and relaxing or resizing it with learned potentials"}, "ground_state": {"method": "r²SCAN", "program": "dft", "energy_above_hull_meV_per_atom": 33, "magnetic_order": "none"}, "notes_on_the_results": {"notes": ["The plasma frequency is 2.19 eV in the ab plane and 2.41 along c, with a root mean square of 2.26. On their own k-mesh, these sums have 0.60 states per eV and atom at the Fermi level.", "The resistivity times λ is 31.2 × 10⁻¹⁶ Ω m² in the ab plane and 27.0 along c, with a harmonic mean of 29.6."]}, "run_times": {"this_property": ["r²SCAN single point with band energies, 9 runs (16 atoms, 150 k-points): from 11 s (bands at 30 k-points) to 79 s (bands at 720 k-points) on 16 vCPUs (AMD EPYC), summing to 6.8 min.", "BoltzTraP2, band interpolation and Boltzmann transport, 5 runs (16 atoms, 8 bands): from 3 s (30 irreducible k-points) to 12 s (720 irreducible k-points) on 4 vCPUs (AMD EPYC), summing to 27 s.", "Together these used 1.9 vCPU-hours."]}}